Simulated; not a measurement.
{"series": "The size of Cr on a site of In in crystals with a gap, at the charge +1", "what_changes": "the host", "about": "These values are gathered from the members' own records, and the series may have further members that aren't given here. A pair of members is compared in the methods that have both. The methods disagree on it if two put it in opposite orders, each by more than any stated margin, and it's otherwise too close to tell if one is within that margin. Signs are counted likewise. A percentage is null where the mean size is within the margin. Agreement between methods doesn't show that they're right.", "quantities": [{"quantity": "the relaxation volume with the Fermi level tied to the conduction band's edge, in Å³", "methods_and_checks": ["Plane-wave PAW DFT, from supercells' stresses, with each method on its own lattice. Against measurements, and as a share of their mean size, HSE06 missed the volumes of 12 dopants in Si, Ge, GaAs and diamond by 20% on average, the pressure shifts of 16 levels in Si, Ge, GaAs and InP by 19%, and the traceless dipoles of 6 defects in Si and diamond by 26%, with every clear sign right. Most of those levels' shifts are largely the band's own. No other host was checked, and so no oxide or nitride."], "members": [{"member": "bixbyite In2O3", "HSE06": -4.3, "DD-r²SCAN": -4.2, "r²SCAN": -4.5}, {"member": "zinc-blende InP", "HSE06": 2.6, "DD-r²SCAN": 2.1, "r²SCAN": 0.5}], "agreement": {"margin": 0.7, "all methods": {"on_each_member's_sign": {"agree": 1, "disagree": 0, "too_close_to_tell": 1}, "on_each_pair's_order": {"agree": 1, "disagree": 0}}, "DD-r²SCAN against HSE06": {"on_each_member's_sign": {"agree": 2, "disagree": 0}, "on_each_pair's_order": {"agree": 1, "disagree": 0}, "mean_difference": -0.2, "mean_absolute_difference_as_percent_of_the_mean_size": 8.7, "mean_absolute_difference_in_changes_between_members_as_percent_of_their_mean_size": 8.7}, "r²SCAN against HSE06": {"on_each_member's_sign": {"agree": 1, "disagree": 0, "too_close_to_tell": 1}, "on_each_pair's_order": {"agree": 1, "disagree": 0}, "mean_difference": -1.15, "mean_absolute_difference_as_percent_of_the_mean_size": 33.3, "mean_absolute_difference_in_changes_between_members_as_percent_of_their_mean_size": 27.5}}}]}